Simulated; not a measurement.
{"formula": "Lu3TaO7", "space_group": "P-1", "property": "lattice thermal conductivity", "of": {"temperature_K": 300}, "method": {"name": "harmonic phonons by finite displacements in r²SCAN", "program": "Our DFT code for the forces and phonopy 4.13 for the interpolation, with our own scripts for the force constants and sums", "known_error": "In our tests of r²SCAN, 11 of 136 crystals with a measured structure had an imaginary mode, and in 7 crystals whose lowest mode was at 20i to 73i cm⁻¹, VASP's lay within 9 cm⁻¹ of it."}, "notes": ["Wavevectors q are in the reciprocal axes of the conventional cell.", "The values leave out spin–orbit coupling.", "The remaining notes are on the crystal's structure and ground state.", "In a wide-gap oxide of Ti, V, Nb, Ta, Mo or W, the gap in r²SCAN is typically 0 to 15% below the measured edge of absorption, by our tests.", "With spin–orbit coupling a gap in r²SCAN is usually too narrow, so it needn't be nearer the real one than the gap without."], "values": {"conductivity_W_per_m_K": null}, "structure": {"cell": {"a": 6.235, "b": 6.353, "c": 7.437, "alpha": 73.27, "beta": 89.65, "gamma": 82.18}, "sites": [["Lu", "2i", 0.2647, 0.4613, 0.3851], ["Lu", "2i", 0.2681, 0.4525, 0.8939], ["Lu", "2i", 0.4549, 0.9926, 0.7492], ["Ta", "1a", 0, 0, 0], ["Ta", "1b", 0, 0, 0.5], ["O", "2i", 0.0734, 0.6635, 0.1096], ["O", "2i", 0.0797, 0.6753, 0.5471], ["O", "2i", 0.095, 0.9513, 0.7629], ["O", "2i", 0.2939, 0.0684, 0.0204], ["O", "2i", 0.2944, 0.0735, 0.4465], ["O", "2i", 0.4448, 0.3457, 0.6659], ["O", "2i", 0.463, 0.3605, 0.1593]], "relaxed_in": "r²SCAN", "starting_structure": "a guess, made by putting other elements into another crystal's structure, and relaxing or resizing it with learned potentials"}, "ground_state": {"method": "r²SCAN", "program": "our DFT code", "energy_above_hull_meV_per_atom": 8, "magnetic_order": "none"}, "notes_on_the_results": {"notes": ["No conductivity was calculated, since the Boltzmann equation needs every phonon to be real.", "There are imaginary modes at 1 of the 8 wavevectors that were calculated. The lowest calculated mode is 46i cm⁻¹ at q = (1/2, 1/2, 1/2). It has 50% of its kinetic energy on Lu and 43% on O. O moves furthest. So the crystal would distort at 0 K, unless zero-point motion prevents it. Heat can make such a structure stable, which harmonic phonons can't show."]}, "run_times": {"this_property": ["Our DFT code, r²SCAN single point, 313 runs: from 11 s (22 atoms, 4×4×4 k-mesh) to 59 s (44 atoms, 32 k-points) on 16 vCPUs, summing to 2.3 h.", "Our DFT code, r²SCAN DFPT permittivity and Born charges with their ground state (22 atoms, 36 k-points, further k-points of its own for the field's response): 30 s on 16 vCPUs (AMD EPYC).", "phonopy, phonon spectrum and thermal properties from given force constants (22 atoms): 12 s on 4 vCPUs (AMD EPYC).", "phonopy, phonon density of states from given force constants (22 atoms): 5 s on 4 vCPUs (AMD EPYC).", "Together these used 37 vCPU-hours."]}}